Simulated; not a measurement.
{"reaction": "CoCp(CO) + Si(OH)3(Si(OH)3) → Co(Si(OH)3)2Cp(CO)", "site": "Si(OH)3(Si(OH)3) stands for an oxygen vacancy, which is an Si–Si bond. The surface is silica.", "fragment": "CoCp(CO) is a fragment of the precursor CoCp(CO)2, and the cost of making it is left out.", "what": "Oxidative addition. It breaks Si–Si, and makes Co–Si and Co–Si.", "abbreviations": {"Cp": "cyclopentadienyl, C5H5"}, "about": "In area-selective deposition, unwanted growth often starts at a few sites or flaws of the surface that should stay bare. This is one first reaction at such a site, of a precursor, a fragment of one, an inhibitor, a co-reactant or a by-product. The second reactant is a small molecule that stands for one site of a surface, and its other groups only cap the bonds that would go on into the solid. It's free in the gas, so it lacks the solid's stiffness, crowding and neighbouring sites, and a cap that bends round and binds can set a value or a trend. Each molecule is taken as a monomer, though some dimerise, as many of Al's do. The entropies and rates are those of two free molecules, so they don't give a chance of sticking to a surface. The reaction was listed by rule, so the same pair may react faster in another way, and its molecules may never have been made. A complex may be held by a cap, and needn't be the lowest. Formulas show which atoms were joined at the start, and no multiple bonds.", "method": {"program": "PySCF 2.15.1, in Gaussian basis sets with density fitting. Elements beyond Kr have scalar-relativistic core potentials, and lighter ones no relativity.", "search": "The learned potential OrbMol-v2 searched each molecule's shapes, conformers and spins. It sought the path from random guesses with the bonds half made, and by drawing the free molecules together, and followed each saddle down on both sides. Isomers of one complex are taken to interconvert freely.", "structures": "The lowest few forms of each molecule and the lowest path's saddles were relaxed in ωB97X-D3(BJ), in def2-TZVP with def2-SVP on C and H. So were that path's intermediates, and the reactants' complex and the deepest one where the potential binds them by over 34 kJ/mol, in one whole spin. That functional also gave the harmonic vibrations (by finite differences), the dipoles, the Mayer bond orders and the Hirshfeld charges, whose free atoms are spherical, spin-restricted Hartree–Fock ones. A structure that is marked as repeated is ωB97X-V's instead, as are its vibrations.", "energies": "Single points on those structures in def2-TZVPD, with no counterpoise correction. ωB97M-V is the main method, and each molecule has the spin that is lowest in it. Open shells are unrestricted, and so is a singlet saddle, pair's complex or molecule with a partly filled d shell, where ωB97X-D3(BJ) finds that lower. Those states were tested for stability only in that functional, from which the others start. The d⁰ molecules of Cr, Ru and Os were tested too, unless a doubt says otherwise, but are taken as open shells only where all four functionals prefer that by 8 kJ/mol or more, since exact exchange favours it. Other singlet molecules are restricted and untested. r²SCAN has no exact exchange, and usually puts barriers too low. Spin–orbit coupling is left out, but for the levels of free O, OH and halogen atoms, which are from separate first-order PBE0 runs in our DFT code.", "thermal_terms": "Ideal gases at 1 bar, of rigid rotors with unscaled harmonic vibrations, each in one conformer. The entropy of modes under about 100 cm⁻¹ is damped by Grimme's formula. All the methods share these terms.", "rates": "Transition-state theory from the free reactants over each saddle, with Eckart's tunnelling. That is in series with their meeting, as hard spheres 5 Å across, and with the products' parting, by detailed balance with such a meeting (or for a single product, with its falling apart at kT/h). They're forward rates, in the limit of high pressure, with any complex in a steady state. An error of 10 kJ/mol changes one eightfold at 300 °C. The shared entropies' error can be tenfold too, and isn't in the spread."}, "known_errors": ["Against measurements on small molecules, ωB97M-V missed three of our five marks. Its reaction enthalpies are off by 7 kJ/mol on average (8%) in 27 cases with no transition metal, which passed, and by 20 (24%) in 14 with one, which missed. Its 16 rates of abstraction are off threefold on average, which passed. Its 12 other rates are off twentyfold, and their changes between like cases by 106%, which missed. The worst are its only two of transition metals: Ti(NMe2)4 with NH3 is ten million times too slow, for no known reason, and Fe(CO)4 with H2, which changes spin, 20,000 times too fast. Its 20 activation energies are off by 7 kJ/mol (42%), which missed. In that order CCSD(T), which lacks that Ti case, is off by 6%, 16%, elevenfold, eightfold and 21%. Four more cases have no calculated rate. Nearly all the rates are of silanes and germanes, and none is of Mo, W, Ru, Rh or Ir, nor of an exchange between centres, a silylation, an addition to an oxo or a transfer of O.", "In 47 random cases with a rate, most of them small, a separate search from other random starts gave one over ten times higher in 1 (2%), by 300,000 times, and over ten times lower in 2.", "DFT refines only the potential's lowest saddle for a stage, unless that fails. ", "No site's model was checked against a measurement on a surface. So a small difference between two sites may be chance."], "molecules": {"CoCp(CO)": {"spin": "triplet", "charges_e": ["Co +0.15"], "dipole_D": 1.0, "symmetry_number": 1}, "Si(OH)3(Si(OH)3)": {"spin": "singlet", "reacting_bonds": ["Si–Si 2.32 Å, order 0.88"], "charges_e": ["Si +0.42"], "dipole_D": 0.12, "symmetry_number": 2}, "Co(Si(OH)3)2Cp(CO)": {"spin": "singlet", "reacting_bonds": ["Co–Si 2.21 Å, order 0.77", "Co–Si 2.21 Å, order 0.78"], "charges_e": ["Co -0.06"], "dipole_D": 2.02, "symmetry_number": 1}}, "the_parted_bond_in_the_product": "Si–Si 2.98 Å, order 0.13", "reaction_enthalpy_at_298_K_kJ_mol": {"ωB97M-V": -164.4, "PW6B95-D3(BJ)": -148.0, "PBE0-D3(BJ)": -155.2, "r²SCAN-D4": -216.0, "range": "68.0 kJ/mol, 40% of their mean size", "signs": "agree"}, "of_which_zero_point_kJ_mol": 16.3, "reaction_entropy_at_298_K_J_mol_K": -232.7, "ωB97M-V_reaction_free_energy_at_1_bar_kJ_mol": {"100 °C": -77.4, "200 °C": -54.0, "300 °C": -30.8, "400 °C": -7.6}, "paths": [{"whole_spin": "singlet", "tries": 280, "path": "The lowest found. A lower one may exist.", "stages": [{"imaginary_mode_cm-1": "126i", "enthalpy_over_the_free_reactants_at_298_K_kJ_mol": {"r²SCAN-D4": 0.7, "signs": "too near zero to tell"}, "of_which_zero_point_kJ_mol": 6.6, "entropy_at_298_K_J_mol_K": -221.4, "parting": ["Si–Si 2.38 Å, order 0.72"], "forming": ["Co–Si 2.63 Å, order 0.24", "Co–Si 2.70 Å, order 0.28"], "other_bonds_between_the_two": ["Co–O 2.31 Å, order 0.24"], "charge_on_the_first_reactants_atoms_e": -0.03, "spin_on_them": -0.1, "structure_Å": "Co 0.00 0.00 0.00; C 0.82 -0.23 2.02; H 0.87 0.57 2.76; C -0.24 -1.14 1.85; H -1.18 -1.15 2.41; C 0.08 -2.00 0.76; H -0.54 -2.82 0.38; C 1.39 -1.65 0.29; H 1.94 -2.17 -0.49; C 1.83 -0.54 1.06; H 2.80 -0.04 0.96; C 0.27 1.75 -0.34; O 0.52 2.86 -0.46; O -2.26 -2.16 -1.89; H -1.57 -2.72 -2.27; Si -1.83 -0.59 -1.79; O -2.63 0.43 -2.81; H -2.15 0.59 -3.63; O -2.29 -0.07 -0.28; H -2.69 0.81 -0.28; Si 0.40 -0.55 -2.62; O 0.54 -2.19 -2.83; H 1.29 -2.51 -3.34; O -0.03 0.19 -4.05; H 0.67 0.66 -4.50; O 1.90 0.11 -2.40; H 2.24 0.05 -1.50"}]}, {"whole_spin": "triplet", "tries": 740, "path": "The lowest found, which DFT didn't confirm whole, so it has no rate. A lower one may exist.", "stages": [{"repeated": "So it was repeated in ωB97X-V, which gave any structure and vibrations here.", "saddle_between": "the reactants' complex and an intermediate with both the old and the new bonds, by descents on the potential, whose saddle is like this one", "imaginary_mode_cm-1": "70i", "enthalpy_over_the_free_reactants_at_298_K_kJ_mol": {"signs": "agree"}, "of_which_zero_point_kJ_mol": 3.6, "entropy_at_298_K_J_mol_K": -206.9, "parting": ["Si–Si 2.44 Å, order 0.68"], "forming": ["Co–Si 2.56 Å, order 0.28", "Co–Si 2.68 Å, order 0.31"], "other_bonds_between_the_two": ["Co–O 2.34 Å, order 0.19"], "charge_on_the_first_reactants_atoms_e": -0.05, "spin_on_them": 1.88, "structure_Å": "Co 0.00 0.00 0.00; C 0.37 -0.32 2.23; H 0.66 0.48 2.92; C -0.96 -0.74 1.94; H -1.87 -0.35 2.41; C -0.89 -1.79 0.99; H -1.73 -2.37 0.60; C 0.49 -2.03 0.69; H 0.87 -2.82 0.04; C 1.26 -1.11 1.47; H 2.35 -1.04 1.48; C -0.34 1.82 0.02; O -0.58 2.92 0.18; O 0.37 0.68 -3.70; H -0.52 0.90 -3.99; Si 0.42 -0.41 -2.49; O 0.69 -1.96 -2.94; H -0.10 -2.52 -2.92; O 1.73 0.04 -1.58; H 2.28 -0.69 -1.28; Si -1.92 -0.41 -1.82; O -2.41 0.47 -3.14; H -3.20 1.02 -3.01; O -2.14 -2.03 -2.13; H -3.05 -2.34 -2.24; O -3.00 0.11 -0.69; H -2.73 -0.02 0.23"}, {"no_saddle_in_DFT": "The potential has one between an intermediate with both the old and the new bonds and the product. DFT converged no saddle from it.", "electronic_energy_of_the_potentials_saddle_over_the_free_reactants_kJ_mol": {"ωB97M-V": -31.2, "PW6B95-D3(BJ)": -23.5, "PBE0-D3(BJ)": -21.6, "r²SCAN-D4": -42.9, "range": "21.3 kJ/mol, 71% of their mean size", "signs": "agree"}}], "lowest_complexes_found": [{"what": "the reactants' complex", "enthalpy_over_the_free_reactants_at_298_K_kJ_mol": {"ωB97M-V": -49.5, "PW6B95-D3(BJ)": -48.2, "PBE0-D3(BJ)": -46.8, "r²SCAN-D4": -49.8, "range": "3.0 kJ/mol, 6% of their mean size", "signs": "agree"}, "entropy_at_298_K_J_mol_K": -179.1, "parting": ["Si–Si 2.33 Å, order 0.89"], "forming": ["Co–Si 3.86 Å, order 0.00", "Co–Si 3.33 Å, order 0.02"], "other_bonds_between_the_two": ["Co–O 2.22 Å, order 0.23"], "charge_on_the_first_reactants_atoms_e": -0.1, "spin_on_them": 1.95}, {"what": "an intermediate with both the old and the new bonds", "enthalpy_over_the_free_reactants_at_298_K_kJ_mol": {"ωB97M-V": -26.5, "PW6B95-D3(BJ)": -23.5, "r²SCAN-D4": -43.5, "signs": "agree"}, "entropy_at_298_K_J_mol_K": -193.7, "parting": ["Si–Si 2.53 Å, order 0.50"], "forming": ["Co–Si 2.36 Å, order 0.59", "Co–Si 2.37 Å, order 0.46"], "other_bonds_between_the_two": ["Co–O 2.41 Å, order 0.19"], "charge_on_the_first_reactants_atoms_e": 0.01, "spin_on_them": 1.91}]}], "rates": {"whole_spin": "singlet", "caution": "Some of these results are doubtful; see the notes after them.", "°C": [100, 200, 300, 400], "log10_rate_constant_cm3_per_molecule_and_s": {"ωB97M-V": [-22.1, -21.1, -20.4, -19.9], "PW6B95-D3(BJ)": [-20.8, -20.0, -19.5, -19.2], "PBE0-D3(BJ)": [-21.7, -20.8, -20.2], "r²SCAN-D4": [-18.1, -18.0, -17.8, -17.7]}, "ωB97M-V_log10_chance_per_collision": [-12.5, -11.6, -10.9, -10.4], "ωB97M-V_limited_at_300_°C_by": "a saddle", "ωB97M-V_tunnelling_factor_at_the_highest_saddle": [1.0, 1.0, 1.0, 1.0], "notes_on_the_results": {"caution": ["The triplet path has no rate, and may lie lower, so the real rate may be far higher than the one given."]}}, "doubts": ["Some of these results are doubtful; see the notes after them."], "notes_on_the_results": {"doubts": ["The highest saddle is also held by another of the model's groups (Co–O 2.31 Å, order 0.24). Unless that is a neighbouring group of the site itself, a surface may not offer it, so the saddle may lie too low.", "The singlet saddle mixes spins (⟨S²⟩ is 0.88 in ωB97M-V, for 0), so one determinant describes it poorly, and nothing was projected out.", "The rate is the singlet path's, which the reactants in their lowest spins can reach only by a change of spin. That crossing wasn't calculated, and can make it far slower.", "The triplet path has no rate, and may lie lower, so the real rate may be far higher than the one given."]}, "run_times": ["search over shapes, conformers and spins, with the learned potential OrbMol-v2, 2 runs (13 to 14 atoms): 54 to 56 s each on 4 vCPUs (AMD EPYC).", "ωB97X-D3(BJ) relaxations and vibrations, and single points in four functionals, in PySCF, 2 runs (13 to 14 atoms): 511 to 1,400 s each on 8 vCPUs (AMD EPYC).", "search over shapes, conformers and spins, with the learned potential OrbMol-v2 (27 atoms): 308 s on 16 vCPUs (AMD EPYC).", "ωB97X-D3(BJ) relaxations and vibrations, and single points in four functionals, in PySCF (27 atoms): 5,169 s on 32 vCPUs (AMD EPYC).", "search for a reaction's path, with the learned potential OrbMol-v2, 3 runs (27 atoms): 3,963 to 4,271 s each on 16 vCPUs (AMD EPYC).", "ωB97X-D3(BJ) saddle search and vibrations, and single points in four functionals, in PySCF, 3 runs (27 atoms): 7,760 to 53,844 s each on 32 vCPUs (AMD EPYC, Intel Xeon).", "ωB97X-V saddle search and vibrations, and single points in four functionals, in PySCF (27 atoms): 9,029 s on 32 vCPUs (AMD EPYC).", "ωB97X-D3(BJ) relaxation of a complex, its vibrations, and single points in four functionals, in PySCF, 2 runs (27 atoms): 6,878 to 10,952 s each on 32 vCPUs (AMD EPYC, Intel Xeon)."]}